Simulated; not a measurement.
{"formula": "Ca6N2Se3", "space_group": "R-3c", "property": "elastic stiffness", "method": {"name": "r²SCAN, from the stresses under strains of about 1% with the atoms relaxed, at 0 K", "program": "dft", "known_error": "In our tests of r²SCAN on semiconductors and insulators without moments, the bulk modulus was typically 6% from the measured one (167 crystals), and the shear modulus 4%, mostly too high (57)."}, "notes": ["The constants are the independent ones, in Voigt's notation, with x along a and y in the plane of a and b.", "The first three moduli are a polycrystal's, as Hill's means of Reuss's and Voigt's bounds, and they give the sound speeds and the Debye temperature. The hydrostatic bulk modulus is a single crystal's, in the limit of zero pressure. The minimum conductivity is Cahill's estimate of what vibrations alone would carry in the same solid fully disordered, at high temperature, and isn't the crystal's.", "An elastically stable crystal can still have unstable vibrations.", "The remaining notes are on the crystal's structure and ground state.", "The gap in r²SCAN is typically 20 to 30% too narrow, by our tests."], "structure": {"cell": {"a": 11.372, "c": 12.855}, "sites": [["Ca", "36f", 0.0219, 0.1667, 0.3822], ["N", "6a", 0, 0, 0.25], ["N", "6b", 0, 0, 0], ["Se", "18e", 0.3741, 0, 0.25]], "relaxed_in": "r²SCAN", "starting_structure": "a guess, made by putting other elements into another crystal's structure, and relaxing or resizing it with learned potentials"}, "values": {"bulk_modulus_GPa": 56.6, "shear_modulus_GPa": 40.1, "young_modulus_GPa": 97.4, "poisson_ratio": 0.21, "elastically_stable": true, "elastic_constants_GPa": {"C11": 109, "C12": 32.1, "C13": 20.5, "C33": 147, "C44": 34.9, "C14": 3.9}, "density_g_per_cm3": 3.5, "hydrostatic_bulk_modulus_GPa": 56.4, "bulk_modulus_bounds_GPa": [56.4, 56.8], "shear_modulus_bounds_GPa": [39.1, 41.1], "universal_anisotropy_index": 0.26, "bulk_over_shear_modulus": 1.41, "young_moduli_along_x_y_z_GPa": [97.5, 97.5, 141], "linear_compressibilities_along_x_y_z_per_TPa": [6.35, 6.35, 5.02], "longitudinal_sound_speed_km_per_s": 5.61, "transverse_sound_speed_km_per_s": 3.39, "mean_sound_speed_km_per_s": 3.75, "debye_temperature_K": 399, "minimum_lattice_thermal_conductivity_W_per_m_K": 0.88}, "ground_state": {"method": "r²SCAN", "program": "dft", "energy_above_hull_meV_per_atom": 0, "magnetic_order": "none"}, "run_times": {"this_property": ["r²SCAN relaxation in a fixed cell for the elastic constants, 5 runs (22 atoms, 54 k-points): from 10 s (1 step) to 28 s (4 steps) on 16 vCPUs (AMD EPYC), summing to 1.7 min."]}}